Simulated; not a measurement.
{"material": "Fd-3m Ge(100) on Pnnm RuAs₂(101)", "family": "junctions of semiconductors and insulators", "design": {"substrate": "RuAs2", "film": "Ge", "fit": 1}, "method": "One abrupt interface between two stoichiometric slabs in vacuum, at 0 K, with the film strained to the substrate. Indices are on the axes of each space group's standard setting. Each crystal was relaxed beforehand in r²SCAN+rVV10 in VASP. The learned potential PET-MAD ranked its faces and endings, and with D3 chose the arrangement, and but for magnetic metals and some other magnets set the film's thinning and inner displacements and each slab's far face, which DFT holds as they are. r²SCAN+rVV10 in our DFT code (PAW, 480 eV, dipole correction) relaxed up to 6 Å on each side of the interface, and the same atoms of each slab alone, for up to three pairs of endings. The values are those of the pair with the highest work of separation less the cost of its two cuts, which is the potential's less what the bare slabs gain in DFT. Band edges are those of the unstrained bulk crystals in HSE06, plus any spin–orbit shift from r²SCAN in VASP, lined up by the atoms' potentials in each slab's middle, and followed to the interface along any field there.", "check_against_measurements": {"summary": "The valence offsets were compared with published measurements on 103 pairs, whatever face was measured, and the conduction offsets on 40, many of them derived from measured gaps. They were 0.91 and 0.93 eV off (root mean square). Half of the valence offsets were within 0.38 eV, but 19 missed by over 1 eV, and the worst by 3.9 eV. Sorted afterwards, those with a face that is said to be made neutral by a partly filled plane, or with a warning of a field, did no better than predicting no change, and those with a gap of over 6 eV were about 1.2 eV off. The work and the dipole are unchecked. About a fifth of the library was added after this comparison: most of its magnets, ordered alloys and semimetals, every crystal of over 24 atoms, and those with Pr, Nd or a noble gas.", "properties": {"valence offset": {"bar": "missed, with a mean error in a change of 0.92 eV, against a bar of 0.35 and 1.76 for predicting no change", "least_change_taken_as_resolved": "0.95 eV"}, "conduction offset": {"bar": "missed, with a mean error in a change of 0.70 eV, against a bar of 0.35 and 1.42 for predicting no change", "least_change_taken_as_resolved": "0.95 eV"}}}, "known_limit": "Our DFT code often warns that a k-mesh, which is shifted off Γ, lacks the crystal's symmetry. For 107 bulk crystals with that warning, the HSE06 gaps were within 0.1 eV of VASP's. Its effect on the slabs is untested.", "warnings": ["Nothing tests how far the two crystals would react in time, or whether this interface could be grown. Other faces, endings or oxygen contents can give very different values."], "caution": "Some of these results are doubtful; see the notes after them.", "substrate": {"formula": "RuAs2", "space_group": "Pnnm", "lattice_lengths_A": [5.427, 6.193, 2.992], "face": "(101)", "cells_in_the_ending": 1, "outer_planes_before_relaxing": "As₂, Ru₂ at 0.4 Å, As₂ at 0.9 Å, As₂ at 2.6 Å", "on_the_relaxed_bare_face": "each element's outermost atom lies at a depth of 0.0 Å for As and 0.4 Å for Ru", "hse06_gap_eV": 1.0, "r2scan_rvv10_gap_without_spin_orbit_coupling_eV": 0.62, "spin_orbit_coupling_included": true, "bare_ionisation_energy_eV": 5.3, "bare_electron_affinity_eV": 4.31}, "film": {"formula": "Ge", "space_group": "Fd-3m", "lattice_lengths_A": [5.658, 5.658, 5.658], "face": "(100)", "cells_in_the_ending": 1, "outer_planes_before_relaxing": "Ge, Ge at 1.4 Å, Ge at 2.8 Å", "note": "The lattice lengths are the unstrained crystal's, and the bare levels the strained film's.", "hse06_gap_eV": 0.67, "r2scan_rvv10_gap_without_spin_orbit_coupling_eV": 0.44, "spin_orbit_coupling_included": true, "bare_ionisation_energy_eV": 4.44, "bare_electron_affinity_eV": 3.77}, "fit": "5 cells of Ge(100) on 2 of RuAs₂(101), with [031] along [1-1-1], in 76.8 Å² and 198 atoms; the film is strained by −2.0% and −2.1% in the plane and +2.0% along its normal", "values": {"valence_offset_eV": 0.5, "conduction_offset_eV": 0.17, "work_of_separation_J_per_m2": 1.8, "shortest_distance_across_A": 2.43, "interface_dipole_eV": -0.36, "alignment": "staggered (type II), with the lower conduction edge in RuAs₂ and the higher valence edge in Ge"}, "standard_errors": {}, "definitions": {"valence_offset_eV": "The film's valence edge less the substrate's.", "conduction_offset_eV": "The film's conduction edge less the substrate's.", "work_of_separation_J_per_m2": "The energy to part the interface into two relaxed slabs, with the film still strained.", "shortest_distance_across_A": "The shortest distance between an atom of the substrate and one of the film.", "interface_dipole_eV": "How far joining raises the film's levels against the substrate's, from where a common vacuum level puts them."}, "search": ["the learned potential PET-MAD, with D3's dispersion, relaxed 32 placings, and has a work of separation of 1.92 J/m² for this one", "RuAs₂ ends, before relaxing and in one cell of its face, in As₂, Ru₂ at 0.4 Å, As₂ at 0.9 Å, As₂ at 2.6 Å", "Ge ends, before relaxing and in one cell of its face, in Ge, Ge at 1.4 Å, Ge at 2.8 Å", "the far face of Ge, away from the interface, is capped with hydrogen, which the count of atoms includes"], "other_endings": [], "bonding": "shortest distance across 2.43 Å (Ge–As, the film's atom first); contacts within 1.17 times their covalent radii and 0.7 Å of both atoms' shortest: Ge–As 3.9 per nm² at 2.43–2.62 Å, Ge–Ru 5.2 per nm² at 2.51–2.65 Å", "structure": {"cell_A": [[6.193, 6.197, 0.0], [-6.193, 6.197, 0.0], [0.0, 0.0, 60.48]], "symbols": "As As Ru Ru As As As As Ru Ru As As As As Ru Ru As As As As Ru Ru As As As As Ru Ru As As As As Ru Ru As As As As Ru Ru As As As As Ru Ru As As As As Ru Ru As As As As Ru Ru As As As As Ru Ru As As As As Ru Ru As As As As Ru Ru As As As As Ru Ru As As As As Ru Ru As As As As Ru Ru As As As As Ru Ru As As As As Ru Ru As As Ge Ge Ge Ge Ge Ge Ge Ge Ge Ge Ge Ge Ge Ge Ge Ge H H Ge Ge Ge Ge Ge Ge Ge Ge Ge Ge Ge Ge Ge Ge Ge Ge H H Ge Ge Ge Ge Ge Ge Ge Ge Ge Ge Ge Ge Ge Ge Ge Ge H H Ge Ge Ge Ge Ge Ge Ge Ge Ge Ge Ge Ge Ge Ge Ge Ge H H Ge Ge Ge Ge Ge Ge Ge Ge Ge Ge Ge Ge Ge Ge Ge Ge H H", "substrate_atoms": 108, "positions_from_the_learned_potential_A": [[2.25, 4.58, 7.15], [0.85, 1.48, 7.15], [0.07, 5.45, 7.62], [-3.16, 8.54, 7.62], [3.94, 6.29, 7.73], [-0.84, 9.39, 7.73], [2.27, 3.12, 9.72], [-5.36, 6.22, 9.71], [-0.01, 3.92, 10.14], [-3.08, 7.02, 10.14], [3.94, 4.77, 10.55], [-0.84, 7.86, 10.54], [-3.92, 7.85, 12.29], [0.83, 4.76, 12.29], [0.0, 2.47, 12.74], [3.1, 5.57, 12.74], [-2.27, 9.48, 13.18], [-0.83, 6.38, 13.18], [-3.92, 6.41, 14.91], [0.83, 3.31, 14.91], [0.0, 1.02, 15.36], [3.1, 4.12, 15.36], [-2.27, 8.03, 15.8], [-0.83, 11.13, 15.8], [2.27, 4.97, 17.53], [0.83, 1.87, 17.53], [-0.0, 5.78, 17.98], [-3.1, 8.88, 17.98], [-2.27, 6.59, 18.42], [-0.83, 9.69, 18.42], [2.27, 3.52, 20.15], [-5.37, 6.62, 20.15], [0.0, 4.33, 20.6], [-3.1, 7.43, 20.6], [3.92, 5.14, 21.04], [-0.83, 8.24, 21.04], [-3.92, 8.28, 22.77], [0.83, 5.18, 22.77], [-0.0, 2.89, 23.22], [3.1, 5.99, 23.22], [-2.27, 9.9, 23.66], [-0.83, 6.8, 23.66], [-3.93, 6.82, 25.4], [0.83, 3.72, 25.41], [0.02, 1.45, 25.83], [3.09, 4.54, 25.81], [-2.27, 8.45, 26.27], [-0.83, 11.54, 26.23], [2.26, 5.26, 28.14], [0.86, 2.2, 28.1], [6.12, 6.17, 28.35], [-3.0, 9.25, 28.41], [-2.28, 6.89, 28.9], [-0.81, 10.11, 28.72], [-3.95, 4.58, 7.15], [0.85, 7.68, 7.15], [0.07, 11.64, 7.62], [3.03, 8.54, 7.62], [-2.25, 6.29, 7.73], [-0.84, 3.19, 7.73], [2.27, 9.32, 9.72], [0.83, 6.22, 9.71], [-0.01, 10.12, 10.14], [3.11, 7.02, 10.14], [-2.25, 4.77, 10.55], [-0.84, 1.67, 10.54], [2.27, 7.85, 12.29], [0.83, 10.95, 12.29], [0.0, 8.66, 12.74], [-3.1, 5.57, 12.74], [-2.27, 3.28, 13.18], [5.37, 6.38, 13.18], [2.27, 6.41, 14.91], [0.83, 9.51, 14.91], [-0.0, 7.22, 15.36], [-3.1, 4.12, 15.36], [3.92, 8.03, 15.8], [-0.83, 4.93, 15.8], [-3.92, 4.97, 17.53], [0.83, 8.07, 17.53], [-0.0, 11.97, 17.98], [3.1, 8.88, 17.98], [3.92, 6.59, 18.42], [-0.83, 3.49, 18.42], [2.27, 9.72, 20.15], [0.83, 6.62, 20.15], [0.0, 10.53, 20.6], [3.1, 7.43, 20.6], [-2.27, 5.14, 21.04], [-0.83, 2.04, 21.04], [2.27, 8.28, 22.77], [0.83, 11.37, 22.77], [-0.0, 9.09, 23.22], [-3.1, 5.99, 23.22], [-2.27, 3.7, 23.66], [5.37, 6.8, 23.66], [2.27, 6.8, 25.4], [0.84, 9.91, 25.38], [0.01, 7.62, 25.82], [-3.1, 4.56, 25.84], [-2.26, 2.27, 26.25], [-0.82, 5.36, 26.32], [-3.98, 5.33, 28.11], [0.85, 8.44, 28.01], [0.03, 6.2, 28.45], [3.08, 9.31, 28.36], [3.88, 7.02, 28.69], [-0.78, 3.85, 28.97], [-2.18, 9.94, 52.37], [2.14, 4.34, 50.96], [1.52, 2.48, 49.53], [-2.81, 8.06, 48.08], [-2.2, 9.92, 46.64], [-0.34, 9.3, 45.2], [-0.96, 7.44, 43.76], [-2.82, 8.06, 42.31], [-2.2, 9.92, 40.87], [2.14, 4.35, 39.43], [1.52, 2.49, 37.98], [-2.82, 8.06, 36.54], [-2.21, 9.95, 35.1], [2.18, 4.4, 33.59], [1.53, 2.47, 32.29], [-2.81, 8.38, 30.75], [-2.55, 8.83, 53.33], [4.38, 4.88, 53.3], [1.53, 8.7, 52.37], [-0.33, 9.3, 50.96], [-0.95, 7.44, 49.53], [0.9, 6.82, 48.08], [1.52, 8.68, 46.64], [3.38, 8.06, 45.2], [2.76, 6.2, 43.76], [0.9, 6.82, 42.31], [1.52, 8.68, 40.87], [-0.34, 9.3, 39.43], [-0.96, 7.44, 37.98], [0.9, 6.82, 36.54], [1.46, 8.69, 35.12], [-0.36, 9.4, 33.64], [-0.98, 7.57, 32.2], [0.88, 7.13, 30.7], [1.16, 7.59, 53.33], [1.9, 9.84, 53.3], [-3.42, 6.22, 52.37], [-5.29, 6.82, 50.96], [0.28, 11.16, 49.53], [-4.05, 4.34, 48.08], [-3.44, 6.2, 46.64], [-1.58, 5.58, 45.2], [-2.2, 3.73, 43.76], [-4.06, 4.35, 42.31], [-3.44, 6.2, 40.87], [-5.29, 6.82, 39.43], [0.28, 11.16, 37.98], [-4.06, 4.35, 36.54], [-3.4, 6.19, 35.13], [-5.21, 6.72, 33.62], [0.44, 11.09, 31.98], [2.05, 9.52, 30.66], [-3.79, 5.11, 53.33], [-3.05, 7.36, 53.3], [0.29, 4.98, 52.37], [-1.57, 5.58, 50.96], [-2.19, 3.72, 49.53], [-0.34, 3.1, 48.08], [0.28, 4.96, 46.64], [2.14, 4.35, 45.2], [1.52, 2.49, 43.76], [-0.34, 3.11, 42.31], [0.28, 4.96, 40.87], [-1.58, 5.58, 39.43], [-2.2, 3.73, 37.98], [-0.34, 3.11, 36.54], [0.28, 4.98, 35.04], [-1.61, 5.64, 33.6], [-2.36, 3.67, 32.38], [-0.54, 2.74, 31.14], [-0.08, 3.87, 53.33], [0.66, 6.12, 53.3], [-0.95, 1.26, 52.37], [3.38, 8.06, 50.96], [2.76, 6.2, 49.53], [4.62, 5.58, 48.08], [-0.96, 1.25, 46.64], [-5.29, 6.82, 45.2], [0.28, 11.16, 43.76], [4.61, 5.58, 42.31], [-0.96, 1.25, 40.87], [3.38, 8.06, 39.43], [2.76, 6.2, 37.98], [4.61, 5.58, 36.54], [-0.9, 1.2, 35.09], [3.34, 7.99, 33.78], [2.81, 6.28, 32.08], [5.07, 6.52, 30.84], [4.88, 6.35, 53.33], [-0.57, 2.4, 53.3]], "relaxed_positions_A": [[2.25, 4.58, 7.15], [0.85, 1.48, 7.15], [0.07, 5.45, 7.62], [-3.16, 8.54, 7.62], [3.94, 6.29, 7.73], [-0.84, 9.39, 7.73], [2.27, 3.12, 9.72], [-5.36, 6.22, 9.71], [-0.01, 3.92, 10.14], [-3.08, 7.02, 10.14], [3.94, 4.77, 10.55], [-0.84, 7.86, 10.54], [-3.92, 7.85, 12.29], [0.83, 4.76, 12.29], [0.0, 2.47, 12.74], [3.1, 5.57, 12.74], [-2.27, 9.48, 13.18], [-0.83, 6.38, 13.18], [-3.92, 6.41, 14.91], [0.83, 3.31, 14.91], [0.0, 1.02, 15.36], [3.1, 4.12, 15.36], [-2.27, 8.03, 15.8], [-0.83, 11.13, 15.8], [2.27, 4.97, 17.53], [0.83, 1.87, 17.53], [0.0, 5.78, 17.98], [-3.1, 8.88, 17.98], [-2.27, 6.59, 18.42], [-0.83, 9.69, 18.42], [2.27, 3.52, 20.15], [-5.37, 6.62, 20.15], [0.0, 4.33, 20.6], [-3.1, 7.43, 20.6], [3.92, 5.14, 21.04], [-0.83, 8.24, 21.04], [-3.92, 8.28, 22.77], [0.83, 5.18, 22.77], [0.0, 2.89, 23.22], [3.1, 5.99, 23.22], [-2.27, 9.9, 23.66], [-0.83, 6.8, 23.66], [-3.93, 6.8, 25.41], [0.82, 3.72, 25.41], [-0.0, 1.43, 25.82], [3.08, 4.54, 25.82], [-2.28, 8.43, 26.27], [-0.85, 11.54, 26.22], [2.24, 5.27, 28.15], [0.84, 2.22, 28.06], [6.08, 6.18, 28.38], [-3.04, 9.25, 28.39], [-2.26, 6.91, 28.88], [-0.87, 10.12, 28.71], [-3.95, 4.58, 7.15], [0.85, 7.68, 7.15], [0.07, 11.64, 7.62], [3.03, 8.54, 7.62], [-2.25, 6.29, 7.73], [-0.84, 3.19, 7.73], [2.27, 9.32, 9.72], [0.83, 6.22, 9.71], [-0.01, 10.12, 10.14], [3.11, 7.02, 10.14], [-2.25, 4.77, 10.55], [-0.84, 1.67, 10.54], [2.27, 7.85, 12.29], [0.83, 10.95, 12.29], [0.0, 8.66, 12.74], [-3.1, 5.57, 12.74], [-2.27, 3.28, 13.18], [5.37, 6.38, 13.18], [2.27, 6.41, 14.91], [0.83, 9.51, 14.91], [0.0, 7.22, 15.36], [-3.1, 4.12, 15.36], [3.92, 8.03, 15.8], [-0.83, 4.93, 15.8], [-3.92, 4.97, 17.53], [0.83, 8.07, 17.53], [0.0, 11.97, 17.98], [3.1, 8.88, 17.98], [3.92, 6.59, 18.42], [-0.83, 3.49, 18.42], [2.27, 9.72, 20.15], [0.83, 6.62, 20.15], [0.0, 10.53, 20.6], [3.1, 7.43, 20.6], [-2.27, 5.14, 21.04], [-0.83, 2.04, 21.04], [2.27, 8.28, 22.77], [0.83, 11.37, 22.77], [0.0, 9.09, 23.22], [-3.1, 5.99, 23.22], [-2.27, 3.7, 23.66], [5.37, 6.8, 23.66], [2.27, 6.8, 25.4], [0.84, 9.91, 25.39], [0.0, 7.63, 25.82], [-3.1, 4.55, 25.84], [-2.26, 2.26, 26.22], [-0.82, 5.35, 26.31], [-3.99, 5.33, 28.14], [0.85, 8.43, 28.02], [0.04, 6.21, 28.45], [3.07, 9.32, 28.38], [3.85, 7.05, 28.64], [-0.8, 3.87, 28.97], [-2.11, 9.95, 52.34], [2.22, 4.36, 50.94], [1.6, 2.5, 49.5], [-2.74, 8.08, 48.06], [-2.12, 9.94, 46.62], [-0.26, 9.32, 45.17], [-0.88, 7.46, 43.73], [-2.74, 8.08, 42.29], [-2.12, 9.94, 40.85], [2.21, 4.36, 39.4], [1.59, 2.5, 37.96], [-2.74, 8.08, 36.52], [-2.14, 9.97, 35.09], [2.26, 4.44, 33.58], [1.59, 2.51, 32.28], [-2.73, 8.35, 30.77], [-2.48, 8.85, 53.31], [4.46, 4.89, 53.27], [1.61, 8.71, 52.34], [-0.26, 9.32, 50.94], [-0.88, 7.46, 49.5], [0.98, 6.84, 48.06], [1.59, 8.7, 46.62], [3.45, 8.08, 45.17], [2.83, 6.22, 43.73], [0.97, 6.84, 42.29], [1.59, 8.7, 40.85], [-0.26, 9.32, 39.4], [-0.88, 7.46, 37.96], [0.97, 6.84, 36.52], [1.54, 8.71, 35.1], [-0.29, 9.42, 33.63], [-0.92, 7.56, 32.24], [0.91, 7.14, 30.71], [1.24, 7.61, 53.31], [1.98, 9.85, 53.27], [-3.35, 6.24, 52.34], [-5.21, 6.84, 50.94], [0.36, 11.18, 49.5], [-3.98, 4.36, 48.06], [-3.36, 6.22, 46.62], [-1.5, 5.6, 45.17], [-2.12, 3.74, 43.73], [-3.98, 4.36, 42.29], [-3.36, 6.22, 40.85], [-5.22, 6.84, 39.4], [0.35, 11.18, 37.96], [-3.98, 4.36, 36.52], [-3.34, 6.21, 35.12], [-5.14, 6.74, 33.61], [0.55, 11.1, 32.0], [2.08, 9.53, 30.67], [-3.72, 5.13, 53.31], [-2.98, 7.37, 53.27], [0.37, 5.0, 52.34], [-1.5, 5.6, 50.94], [-2.12, 3.74, 49.5], [-0.26, 3.12, 48.06], [0.35, 4.98, 46.62], [2.21, 4.36, 45.17], [1.59, 2.5, 43.73], [-0.26, 3.12, 42.29], [0.35, 4.98, 40.85], [-1.5, 5.6, 39.4], [-2.12, 3.74, 37.96], [-0.26, 3.12, 36.52], [0.35, 5.0, 35.03], [-1.56, 5.64, 33.61], [-2.32, 3.69, 32.36], [-0.48, 2.74, 31.11], [-0.0, 3.89, 53.31], [0.74, 6.13, 53.27], [-0.87, 1.28, 52.34], [3.46, 8.08, 50.94], [2.84, 6.22, 49.5], [4.69, 5.6, 48.06], [-0.88, 1.26, 46.62], [-5.22, 6.84, 45.17], [0.35, 11.18, 43.73], [4.69, 5.6, 42.29], [-0.88, 1.26, 40.85], [3.45, 8.08, 39.4], [2.83, 6.22, 37.96], [4.69, 5.6, 36.52], [-0.84, 1.22, 35.07], [3.41, 7.99, 33.74], [2.87, 6.29, 32.04], [5.15, 6.49, 30.85], [4.95, 6.37, 53.31], [-0.5, 2.42, 53.27]], "largest_force_eV_per_A": 0.06}, "notes_on_the_results": {"warnings": ["Alone, the slab of RuAs₂ has states deep in its gap, as a face that isn't fully reconstructed does. Its bare levels, the dipole and the work may therefore be far from a real surface's, and so may the line-up where the crystals hardly bond.", "The joined cell has next to no gap in r²SCAN, so the offsets depend on how the states there are filled.", "Alone, the slab of Ge has rearranged, moving an atom of Ge by 1.2 Å, much as in the joined cell. Its bare levels are that slab's, and the work is measured against it."]}, "run_times": ["structure search with the learned potential PET-MAD and D3 (198 atoms): 244 s on 16 vCPUs (Intel Xeon).", "r²SCAN+rVV10 potentials and edges of a bulk crystal in our DFT code, 2 runs (2 to 6 atoms): 3 to 9 s each on 16 vCPUs (AMD EPYC).", "HSE06 band edges of a bulk crystal in our DFT code, 2 runs (2 to 6 atoms): 4 to 8 s each on 16 vCPUs (AMD EPYC).", "r²SCAN+rVV10 relaxation of a slab in our DFT code, 3 runs (90 to 198 atoms): 104 to 1,087 s each on 16 vCPUs (AMD EPYC, Intel Xeon).", "r²SCAN+rVV10 single point of a slab in our DFT code (198 atoms): 517 s on 60 vCPUs (Intel Xeon).", "r²SCAN+rVV10 single point of a slab in our DFT code, 2 runs (90 to 108 atoms): 161 to 295 s each on 16 vCPUs (AMD EPYC)."]}